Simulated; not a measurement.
{"series": "He in intermetallic compounds, between the sites", "what_changes": "the host", "about": "These values are gathered from the members' own records, and the series may have further members that aren't given here. A pair of members is compared in the methods that have both. The methods disagree on it if two put it in opposite orders, each by more than any stated margin, and it's otherwise too close to tell if one is within that margin. Signs are counted likewise. A percentage is null where the mean size is within the margin. Agreement between methods doesn't show that they're right.", "quantities": [{"quantity": "the static solution energy from the guest's element, in eV", "methods_and_checks": ["The guest's element is taken as He gas. Calculated in VASP, in an ideal crystal, at r²SCAN's structures, which began from learned potentials' searches. The other methods are single points. We found no sound measurement for this sort of guest and host, so these values are unchecked."], "members": [{"member": "Al₃Sc", "r²SCAN": 3.04, "r²SCAN+rVV10": 3.02, "PBEsol": 2.78, "RPBE": 2.96}, {"member": "ScAl", "r²SCAN": 2.93, "r²SCAN+rVV10": 2.91, "PBEsol": 2.76, "RPBE": 2.99}, {"member": "TiAl", "note": "Its own record lists a doubt.", "r²SCAN": 3.55, "r²SCAN+rVV10": 3.53, "PBEsol": 3.29, "RPBE": 3.54}, {"member": "TiAl₃", "r²SCAN": 3.5, "r²SCAN+rVV10": 3.48, "PBEsol": 3.19, "RPBE": 3.48}, {"member": "CoAl", "note": "Its own record lists a doubt.", "r²SCAN": 5.89, "r²SCAN+rVV10": 5.88, "PBEsol": 5.36, "RPBE": 5.63}, {"member": "NiAl", "r²SCAN": 5.0, "r²SCAN+rVV10": 5.01, "PBEsol": 4.66, "RPBE": 4.8}, {"member": "Ni₂Al₃", "r²SCAN": 1.72, "r²SCAN+rVV10": 1.68, "PBEsol": 1.51, "RPBE": 1.69}, {"member": "Ni₃Al", "note": "Its own record lists a doubt.", "r²SCAN": 4.32, "r²SCAN+rVV10": 4.34, "PBEsol": 4.08, "RPBE": 4.32}, {"member": "CuAl₂", "r²SCAN": 2.27, "r²SCAN+rVV10": 2.3, "PBEsol": 2.22, "RPBE": 2.2}, {"member": "NbAl₃", "r²SCAN": 3.9, "r²SCAN+rVV10": 3.88, "PBEsol": 3.6, "RPBE": 3.82}, {"member": "Mo₃Al", "r²SCAN": 5.09, "r²SCAN+rVV10": 5.08, "PBEsol": 4.84, "RPBE": 5.14}, {"member": "RuAl", "r²SCAN": 4.65, "r²SCAN+rVV10": 4.66, "PBEsol": 4.48, "RPBE": 4.7}, {"member": "Ru₂Al₃", "r²SCAN": 4.3, "r²SCAN+rVV10": 4.31, "PBEsol": 4.06, "RPBE": 4.3}, {"member": "RhAl", "note": "Its own record lists a doubt.", "r²SCAN": 5.55, "r²SCAN+rVV10": 5.58, "PBEsol": 5.35, "RPBE": 5.4}, {"member": "OsAl", "r²SCAN": 4.98, "r²SCAN+rVV10": 5.0, "PBEsol": 4.85, "RPBE": 4.99}, {"member": "IrAl", "note": "Its own record lists a doubt.", "r²SCAN": 5.91, "r²SCAN+rVV10": 5.93, "PBEsol": 5.67, "RPBE": 5.74}, {"member": "AuAl₂", "r²SCAN": 1.08, "r²SCAN+rVV10": 1.05, "PBEsol": 0.94, "RPBE": 1.14}], "agreement": {"margin": 0.03, "all methods": {"on_each_member's_sign": {"agree": 17, "disagree": 0}, "on_each_pair's_order": {"agree": 130, "disagree": 0, "too_close_to_tell": 6}}, "r²SCAN+rVV10 against r²SCAN": {"on_each_member's_sign": {"agree": 17, "disagree": 0}, "on_each_pair's_order": {"agree": 133, "disagree": 0, "too_close_to_tell": 3}, "mean_difference": -0.00235, "mean_absolute_difference_as_percent_of_the_mean_size": 0.5, "mean_absolute_difference_in_changes_between_members_as_percent_of_their_mean_size": 1.5}, "PBEsol against r²SCAN": {"on_each_member's_sign": {"agree": 17, "disagree": 0}, "on_each_pair's_order": {"agree": 130, "disagree": 0, "too_close_to_tell": 6}, "mean_difference": -0.238, "mean_absolute_difference_as_percent_of_the_mean_size": 6.0, "mean_absolute_difference_in_changes_between_members_as_percent_of_their_mean_size": 6.7}, "RPBE against r²SCAN": {"on_each_member's_sign": {"agree": 17, "disagree": 0}, "on_each_pair's_order": {"agree": 132, "disagree": 0, "too_close_to_tell": 4}, "mean_difference": -0.0494, "mean_absolute_difference_as_percent_of_the_mean_size": 1.9, "mean_absolute_difference_in_changes_between_members_as_percent_of_their_mean_size": 6.6}}}, {"quantity": "the static migration barrier in the easiest direction, in eV", "methods_and_checks": ["Calculated in VASP, in an ideal crystal, at r²SCAN's structures, which began from learned potentials' searches. The other methods are single points. We found no sound measurement for this sort of guest and host, so these values are unchecked."], "members": [{"member": "Al₃Sc", "note": "With vacancies in equilibrium, r²SCAN has at most about 10^-2 of the guests as interstitials at 400 °C.", "r²SCAN": 1.03, "r²SCAN+rVV10": 1.04, "PBEsol": 1.02, "RPBE": 0.98}, {"member": "ScAl", "note": "With vacancies in equilibrium, r²SCAN has at most about 10^-3 of the guests as interstitials at 400 °C.", "r²SCAN": 0.4, "r²SCAN+rVV10": 0.42, "PBEsol": 0.38, "RPBE": 0.27}, {"member": "TiAl", "note": "With vacancies in equilibrium, r²SCAN has at most about 10^-3 of the guests as interstitials at 400 °C. Its own record lists a doubt.", "r²SCAN": 0.29, "r²SCAN+rVV10": 0.29, "PBEsol": 0.28, "RPBE": 0.27}, {"member": "TiAl₃", "note": "With vacancies in equilibrium, r²SCAN has at most about 10^-1 of the guests as interstitials at 400 °C.", "r²SCAN": 0.73, "r²SCAN+rVV10": 0.74, "PBEsol": 0.76, "RPBE": 0.63}, {"member": "CoAl", "note": "With vacancies in equilibrium, r²SCAN has at most about 10^-20 of the guests as interstitials at 400 °C. Its own record lists a doubt.", "r²SCAN": 0.28, "r²SCAN+rVV10": 0.29, "PBEsol": 0.32, "RPBE": 0.2}, {"member": "NiAl", "note": "With vacancies in equilibrium, r²SCAN has at most about 10^-14 of the guests as interstitials at 400 °C. Its own record lists a doubt.", "r²SCAN": 0.05, "r²SCAN+rVV10": 0.05, "PBEsol": 0.05, "RPBE": 0.05}, {"member": "Ni₂Al₃", "r²SCAN": 2.41, "r²SCAN+rVV10": 2.45, "PBEsol": 2.39, "RPBE": 2.25}, {"member": "Ni₃Al", "note": "With vacancies in equilibrium, r²SCAN has at most about 10^-4 of the guests as interstitials at 400 °C. Its own record lists a doubt.", "r²SCAN": 0.69, "r²SCAN+rVV10": 0.7, "PBEsol": 0.75, "RPBE": 0.54}, {"member": "CuAl₂", "note": "With vacancies in equilibrium, r²SCAN has at most about 10^-1 of the guests as interstitials at 400 °C.", "r²SCAN": 0.6, "r²SCAN+rVV10": 0.64, "PBEsol": 0.67, "RPBE": 0.53}, {"member": "NbAl₃", "note": "With vacancies in equilibrium, r²SCAN has at most about 10^-1 of the guests as interstitials at 400 °C. Its own record lists a doubt.", "r²SCAN": 0.88, "r²SCAN+rVV10": 0.89, "PBEsol": 0.93, "RPBE": 0.92}, {"member": "Mo₃Al", "note": "With vacancies in equilibrium, r²SCAN has at most about 10^-2 of the guests as interstitials at 400 °C.", "r²SCAN": 0.22, "r²SCAN+rVV10": 0.22, "PBEsol": 0.24, "RPBE": 0.21}, {"member": "RuAl", "note": "With vacancies in equilibrium, r²SCAN has at most about 10^-9 of the guests as interstitials at 400 °C. Its own record lists a doubt.", "r²SCAN": 0.39, "r²SCAN+rVV10": 0.39, "PBEsol": 0.37, "RPBE": 0.38}, {"member": "Ru₂Al₃", "note": "With vacancies in equilibrium, r²SCAN has at most about 10^-1 of the guests as interstitials at 400 °C.", "r²SCAN": 0.45, "r²SCAN+rVV10": 0.44, "PBEsol": 0.41, "RPBE": 0.37}, {"member": "RhAl", "note": "With vacancies in equilibrium, r²SCAN has at most about 10^-14 of the guests as interstitials at 400 °C. Its own record lists a doubt.", "r²SCAN": 0.49, "r²SCAN+rVV10": 0.49, "PBEsol": 0.43, "RPBE": 0.41}, {"member": "OsAl", "note": "With vacancies in equilibrium, r²SCAN has at most about 10^-14 of the guests as interstitials at 400 °C.", "r²SCAN": 0.67, "r²SCAN+rVV10": 0.64, "PBEsol": 0.54, "RPBE": 0.65}, {"member": "IrAl", "note": "With vacancies in equilibrium, r²SCAN has at most about 10^-27 of the guests as interstitials at 400 °C. Its own record lists a doubt.", "r²SCAN": 0.94, "r²SCAN+rVV10": 0.94, "PBEsol": 0.88, "RPBE": 0.86}, {"member": "AuAl₂", "r²SCAN": 2.32, "r²SCAN+rVV10": 2.38, "PBEsol": 2.36, "RPBE": 2.18}], "agreement": {"margin": 0.03, "all methods": {"on_each_member's_sign": {"agree": 17, "disagree": 0}, "on_each_pair's_order": {"agree": 121, "disagree": 4, "too_close_to_tell": 11}}, "r²SCAN+rVV10 against r²SCAN": {"on_each_member's_sign": {"agree": 17, "disagree": 0}, "on_each_pair's_order": {"agree": 131, "disagree": 0, "too_close_to_tell": 5}, "mean_difference": 0.01, "mean_absolute_difference_as_percent_of_the_mean_size": 1.9, "mean_absolute_difference_in_changes_between_members_as_percent_of_their_mean_size": 3.4}, "PBEsol against r²SCAN": {"on_each_member's_sign": {"agree": 17, "disagree": 0}, "on_each_pair's_order": {"agree": 127, "disagree": 2, "too_close_to_tell": 7}, "mean_difference": -0.00353, "mean_absolute_difference_as_percent_of_the_mean_size": 5.3, "mean_absolute_difference_in_changes_between_members_as_percent_of_their_mean_size": 8.9}, "RPBE against r²SCAN": {"on_each_member's_sign": {"agree": 17, "disagree": 0}, "on_each_pair's_order": {"agree": 126, "disagree": 1, "too_close_to_tell": 9}, "mean_difference": -0.0671, "mean_absolute_difference_as_percent_of_the_mean_size": 9.5, "mean_absolute_difference_in_changes_between_members_as_percent_of_their_mean_size": 10.2}}}, {"quantity": "log₁₀ of a lone interstitial's diffusivity in m²/s, in the fastest direction at 400 °C, by transition-state theory with the guest's own vibrations", "methods_and_checks": ["Calculated in VASP, in an ideal crystal, at r²SCAN's structures, which began from learned potentials' searches. The other methods are single points. We found no sound measurement for this sort of guest and host, so these values are unchecked."], "members": [{"member": "Al₃Sc", "note": "With vacancies in equilibrium, r²SCAN has at most about 10^-2 of the guests as interstitials at 400 °C.", "r²SCAN": -12.9, "r²SCAN+rVV10": -13.0, "PBEsol": -12.8, "RPBE": -12.6}, {"member": "ScAl", "note": "With vacancies in equilibrium, r²SCAN has at most about 10^-3 of the guests as interstitials at 400 °C.", "r²SCAN": -9.1, "r²SCAN+rVV10": -9.2, "PBEsol": -9.0, "RPBE": -8.1}, {"member": "TiAl", "note": "With vacancies in equilibrium, r²SCAN has at most about 10^-3 of the guests as interstitials at 400 °C. Its own record lists a doubt.", "r²SCAN": -8.2, "r²SCAN+rVV10": -8.2, "PBEsol": -8.2, "RPBE": -8.1}, {"member": "TiAl₃", "note": "With vacancies in equilibrium, r²SCAN has at most about 10^-1 of the guests as interstitials at 400 °C.", "r²SCAN": -10.4, "r²SCAN+rVV10": -10.4, "PBEsol": -10.7, "RPBE": -9.9}, {"member": "CoAl", "note": "With vacancies in equilibrium, r²SCAN has at most about 10^-20 of the guests as interstitials at 400 °C. Its own record lists a doubt.", "r²SCAN": -8.2, "r²SCAN+rVV10": -8.3, "PBEsol": -8.4, "RPBE": -7.5}, {"member": "NiAl", "note": "With vacancies in equilibrium, r²SCAN has at most about 10^-14 of the guests as interstitials at 400 °C. Its own record lists a doubt.", "r²SCAN": -7.1, "r²SCAN+rVV10": -7.1, "PBEsol": -7.1, "RPBE": -7.1}, {"member": "Ni₂Al₃", "r²SCAN": -22.9, "r²SCAN+rVV10": -23.2, "PBEsol": -22.8, "RPBE": -21.8}, {"member": "Ni₃Al", "note": "With vacancies in equilibrium, r²SCAN has at most about 10^-4 of the guests as interstitials at 400 °C. Its own record lists a doubt.", "r²SCAN": -11.0, "r²SCAN+rVV10": -11.1, "PBEsol": -11.4, "RPBE": -9.8}, {"member": "CuAl₂", "note": "With vacancies in equilibrium, r²SCAN has at most about 10^-1 of the guests as interstitials at 400 °C.", "r²SCAN": -10.8, "r²SCAN+rVV10": -11.0, "PBEsol": -11.3, "RPBE": -10.3}, {"member": "NbAl₃", "note": "With vacancies in equilibrium, r²SCAN has at most about 10^-1 of the guests as interstitials at 400 °C. Its own record lists a doubt.", "r²SCAN": -12.0, "r²SCAN+rVV10": -12.1, "PBEsol": -12.3, "RPBE": -12.3}, {"member": "Mo₃Al", "note": "With vacancies in equilibrium, r²SCAN has at most about 10^-2 of the guests as interstitials at 400 °C.", "r²SCAN": -8.2, "r²SCAN+rVV10": -8.3, "PBEsol": -8.4, "RPBE": -8.2}, {"member": "RuAl", "note": "With vacancies in equilibrium, r²SCAN has at most about 10^-9 of the guests as interstitials at 400 °C. Its own record lists a doubt.", "r²SCAN": -9.3, "r²SCAN+rVV10": -9.3, "PBEsol": -9.1, "RPBE": -9.3}, {"member": "Ru₂Al₃", "note": "With vacancies in equilibrium, r²SCAN has at most about 10^-1 of the guests as interstitials at 400 °C.", "r²SCAN": -9.4, "r²SCAN+rVV10": -9.3, "PBEsol": -9.0, "RPBE": -8.8}, {"member": "RhAl", "note": "With vacancies in equilibrium, r²SCAN has at most about 10^-14 of the guests as interstitials at 400 °C. Its own record lists a doubt.", "r²SCAN": -9.6, "r²SCAN+rVV10": -9.6, "PBEsol": -9.2, "RPBE": -9.0}, {"member": "OsAl", "note": "With vacancies in equilibrium, r²SCAN has at most about 10^-14 of the guests as interstitials at 400 °C.", "r²SCAN": -11.4, "r²SCAN+rVV10": -11.2, "PBEsol": -10.4, "RPBE": -11.3}, {"member": "IrAl", "note": "With vacancies in equilibrium, r²SCAN has at most about 10^-27 of the guests as interstitials at 400 °C. Its own record lists a doubt.", "r²SCAN": -12.9, "r²SCAN+rVV10": -12.9, "PBEsol": -12.4, "RPBE": -12.3}, {"member": "AuAl₂", "r²SCAN": -22.6, "r²SCAN+rVV10": -23.0, "PBEsol": -22.9, "RPBE": -21.5}], "agreement": {"margin": 0.3, "all methods": {"on_each_member's_sign": {"agree": 17, "disagree": 0}, "on_each_pair's_order": {"agree": 116, "disagree": 2, "too_close_to_tell": 18}}, "r²SCAN+rVV10 against r²SCAN": {"on_each_member's_sign": {"agree": 17, "disagree": 0}, "on_each_pair's_order": {"agree": 123, "disagree": 0, "too_close_to_tell": 13}, "mean_difference": -0.0706, "mean_absolute_difference_as_percent_of_the_mean_size": 0.9, "mean_absolute_difference_in_changes_between_members_as_percent_of_their_mean_size": 3.4}, "PBEsol against r²SCAN": {"on_each_member's_sign": {"agree": 17, "disagree": 0}, "on_each_pair's_order": {"agree": 120, "disagree": 2, "too_close_to_tell": 14}, "mean_difference": 0.0353, "mean_absolute_difference_as_percent_of_the_mean_size": 2.6, "mean_absolute_difference_in_changes_between_members_as_percent_of_their_mean_size": 9.8}, "RPBE against r²SCAN": {"on_each_member's_sign": {"agree": 17, "disagree": 0}, "on_each_pair's_order": {"agree": 120, "disagree": 0, "too_close_to_tell": 16}, "mean_difference": 0.476, "mean_absolute_difference_as_percent_of_the_mean_size": 4.4, "mean_absolute_difference_in_changes_between_members_as_percent_of_their_mean_size": 11.9}}}]}